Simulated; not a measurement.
{"series": "Wet etching by HF₂⁻, with no further water molecules: Si–CH₃, with OH or F on the centre", "what_changes": "the number of F groups on the centre", "about": "These values are gathered from the members' own records, and the series may have further members that aren't given here. A pair of members is compared in the methods that have both. The methods disagree on it if two put it in opposite orders, each by more than any stated margin, and it's otherwise too close to tell if one is within that margin. Signs are counted likewise. A percentage is null where the mean size is within the margin. Agreement between methods doesn't show that they're right.", "quantities": [{"quantity": "the free-energy barrier at 25 °C, in kJ/mol, as the largest rise from the separate reactants, their complex or an intermediate", "methods_and_checks": ["Each cluster is a free molecule, whose name gives the bond that breaks after a dash, or as atoms 1 and 2 of its SMILES, and one step's rate isn't a film's etch rate. The functionals' values are def2-TZVPD single points by PySCF 2.15.1, in SMD water unless another continuum is named, on B3LYP-D4's structures, which a learned potential proposed, and with B3LYP-D4's vibrations. Any CCSD(T) is Psi4 1.11's DLPNO, with MP2's correction to the basis limit and ωB97M-V's solvation. The separate reactants are the cluster alone, and the etchant with its waters, each at 1 mol/L but for water, which is pure. Every method's barrier is along the path whose top is the lowest found by ωB97M-V, though it may start from a minimum beside that path, and every method's highest free energy is on that same path, which needn't be the lowest by the other methods. These calculations missed their check against measurements. ωB97M-V's barriers are 13 kJ/mol (17%) off on average for molecules in water, and order 49 of 53 clearly different pairs rightly, but its differences are about as far off as the measured ones are large. Against films' etch rates it's 27 kJ/mol (30%) off for Si, Ge and their compounds, and 44 (54%) too low for metals' oxides. It orders only 24 of 35 clear pairs of films rightly, and wrongly makes nitride faster than silica in dilute HF, and Ge slower than Si in H₂O₂.", "The continuum alone hydrates a small ion too weakly, so with few waters the separate reactants lie too high, by tens of kJ/mol where there are none, and the levels above them are too low. The barrier can still be much higher, with so little water to carry a proton or hydrate the group that leaves."], "members": [{"member": "Si(OH)₃–CH₃", "note": "Associative. Its record lists a doubt.", "ωB97M-V": 141.3, "PBE0-D3(BJ)": 146.7, "r²SCAN-D4": 135.0, "LC-ωPBE-D3(BJ)": 149.5, "CCSD(T)": 143.7, "ωB97M-V in C-PCM": 146.0}, {"member": "SiF₃–CH₃", "note": "Associative.", "ωB97M-V": 114.1, "PBE0-D3(BJ)": 111.6, "r²SCAN-D4": 98.2, "LC-ωPBE-D3(BJ)": 113.4, "CCSD(T)": 124.2, "ωB97M-V in C-PCM": 117.3}], "agreement": {"margin": 4.0, "all methods": {"on_each_member's_sign": {"agree": 2, "disagree": 0}, "on_each_pair's_order": {"agree": 1, "disagree": 0}}, "PBE0-D3(BJ) against ωB97M-V": {"on_each_member's_sign": {"agree": 2, "disagree": 0}, "on_each_pair's_order": {"agree": 1, "disagree": 0}, "mean_difference": 1.45, "mean_absolute_difference_as_percent_of_the_mean_size": 3.1, "mean_absolute_difference_in_changes_between_members_as_percent_of_their_mean_size": 29.0}, "r²SCAN-D4 against ωB97M-V": {"on_each_member's_sign": {"agree": 2, "disagree": 0}, "on_each_pair's_order": {"agree": 1, "disagree": 0}, "mean_difference": -11.1, "mean_absolute_difference_as_percent_of_the_mean_size": 8.7, "mean_absolute_difference_in_changes_between_members_as_percent_of_their_mean_size": 35.3}, "LC-ωPBE-D3(BJ) against ωB97M-V": {"on_each_member's_sign": {"agree": 2, "disagree": 0}, "on_each_pair's_order": {"agree": 1, "disagree": 0}, "mean_difference": 3.75, "mean_absolute_difference_as_percent_of_the_mean_size": 3.5, "mean_absolute_difference_in_changes_between_members_as_percent_of_their_mean_size": 32.7}, "CCSD(T) against ωB97M-V": {"on_each_member's_sign": {"agree": 2, "disagree": 0}, "on_each_pair's_order": {"agree": 1, "disagree": 0}, "mean_difference": 6.25, "mean_absolute_difference_as_percent_of_the_mean_size": 4.9, "mean_absolute_difference_in_changes_between_members_as_percent_of_their_mean_size": 28.3}, "ωB97M-V in C-PCM against ωB97M-V": {"on_each_member's_sign": {"agree": 2, "disagree": 0}, "on_each_pair's_order": {"agree": 1, "disagree": 0}, "mean_difference": 3.95, "mean_absolute_difference_as_percent_of_the_mean_size": 3.1, "mean_absolute_difference_in_changes_between_members_as_percent_of_their_mean_size": 5.5}}}, {"quantity": "the path's highest free energy above the separate reactants at 25 °C, in kJ/mol", "methods_and_checks": ["Each cluster is a free molecule, whose name gives the bond that breaks after a dash, or as atoms 1 and 2 of its SMILES, and one step's rate isn't a film's etch rate. The functionals' values are def2-TZVPD single points by PySCF 2.15.1, in SMD water unless another continuum is named, on B3LYP-D4's structures, which a learned potential proposed, and with B3LYP-D4's vibrations. Any CCSD(T) is Psi4 1.11's DLPNO, with MP2's correction to the basis limit and ωB97M-V's solvation. The separate reactants are the cluster alone, and the etchant with its waters, each at 1 mol/L but for water, which is pure. Every method's barrier is along the path whose top is the lowest found by ωB97M-V, though it may start from a minimum beside that path, and every method's highest free energy is on that same path, which needn't be the lowest by the other methods. These calculations missed their check against measurements. ωB97M-V's barriers are 13 kJ/mol (17%) off on average for molecules in water, and order 49 of 53 clearly different pairs rightly, but its differences are about as far off as the measured ones are large. Against films' etch rates it's 27 kJ/mol (30%) off for Si, Ge and their compounds, and 44 (54%) too low for metals' oxides. It orders only 24 of 35 clear pairs of films rightly, and wrongly makes nitride faster than silica in dilute HF, and Ge slower than Si in H₂O₂.", "The continuum alone hydrates a small ion too weakly, so with few waters the separate reactants lie too high, by tens of kJ/mol where there are none, and the levels above them are too low. The barrier can still be much higher, with so little water to carry a proton or hydrate the group that leaves."], "members": [{"member": "Si(OH)₃–CH₃", "ωB97M-V": 135.9, "PBE0-D3(BJ)": 140.2, "r²SCAN-D4": 123.0, "LC-ωPBE-D3(BJ)": 149.2, "CCSD(T)": 138.5, "ωB97M-V in C-PCM": 141.4}, {"member": "SiF₃–CH₃", "ωB97M-V": 104.1, "PBE0-D3(BJ)": 109.9, "r²SCAN-D4": 90.2, "LC-ωPBE-D3(BJ)": 112.5, "CCSD(T)": 112.1, "ωB97M-V in C-PCM": 107.8}], "agreement": {"margin": 4.0, "all methods": {"on_each_member's_sign": {"agree": 2, "disagree": 0}, "on_each_pair's_order": {"agree": 1, "disagree": 0}}, "PBE0-D3(BJ) against ωB97M-V": {"on_each_member's_sign": {"agree": 2, "disagree": 0}, "on_each_pair's_order": {"agree": 1, "disagree": 0}, "mean_difference": 5.05, "mean_absolute_difference_as_percent_of_the_mean_size": 4.2, "mean_absolute_difference_in_changes_between_members_as_percent_of_their_mean_size": 4.7}, "r²SCAN-D4 against ωB97M-V": {"on_each_member's_sign": {"agree": 2, "disagree": 0}, "on_each_pair's_order": {"agree": 1, "disagree": 0}, "mean_difference": -13.4, "mean_absolute_difference_as_percent_of_the_mean_size": 11.2, "mean_absolute_difference_in_changes_between_members_as_percent_of_their_mean_size": 3.1}, "LC-ωPBE-D3(BJ) against ωB97M-V": {"on_each_member's_sign": {"agree": 2, "disagree": 0}, "on_each_pair's_order": {"agree": 1, "disagree": 0}, "mean_difference": 10.8, "mean_absolute_difference_as_percent_of_the_mean_size": 9.0, "mean_absolute_difference_in_changes_between_members_as_percent_of_their_mean_size": 15.4}, "CCSD(T) against ωB97M-V": {"on_each_member's_sign": {"agree": 2, "disagree": 0}, "on_each_pair's_order": {"agree": 1, "disagree": 0}, "mean_difference": 5.3, "mean_absolute_difference_as_percent_of_the_mean_size": 4.4, "mean_absolute_difference_in_changes_between_members_as_percent_of_their_mean_size": 17.0}, "ωB97M-V in C-PCM against ωB97M-V": {"on_each_member's_sign": {"agree": 2, "disagree": 0}, "on_each_pair's_order": {"agree": 1, "disagree": 0}, "mean_difference": 4.6, "mean_absolute_difference_as_percent_of_the_mean_size": 3.8, "mean_absolute_difference_in_changes_between_members_as_percent_of_their_mean_size": 5.7}}}]}